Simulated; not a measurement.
{"material": "Ia-3d Y₃Al₅O₁₂(100) on R-3m KNdS₂(10-14)", "family": "junctions of semiconductors and insulators", "design": {"substrate": "KNdS2", "film": "Y3Al5O12", "fit": 1}, "method": "One abrupt interface between two stoichiometric slabs in vacuum, at 0 K, with the film strained to the substrate. Indices are on the axes of each space group's standard setting. Each crystal was relaxed beforehand in r²SCAN+rVV10 in VASP. The learned potential PET-MAD ranked its faces and endings, and with D3 chose the arrangement, and but for magnetic metals and some other magnets set the film's thinning and inner displacements and each slab's far face, which DFT holds as they are. r²SCAN+rVV10 in our DFT code (PAW, 480 eV, dipole correction) relaxed up to 6 Å on each side of the interface, and the same atoms of each slab alone, for up to three pairs of endings. The values are those of the pair with the highest work of separation less the cost of its two cuts, which is the potential's less what the bare slabs gain in DFT. Band edges are those of the unstrained bulk crystals in HSE06, plus any spin–orbit shift from r²SCAN in VASP, lined up by the atoms' potentials in each slab's middle, and followed to the interface along any field there.", "check_against_measurements": {"summary": "The valence offsets were compared with published measurements on 103 pairs, whatever face was measured, and the conduction offsets on 40, many of them derived from measured gaps. They were 0.91 and 0.93 eV off (root mean square). Half of the valence offsets were within 0.38 eV, but 19 missed by over 1 eV, and the worst by 3.9 eV. Sorted afterwards, those with a face that is said to be made neutral by a partly filled plane, or with a warning of a field, did no better than predicting no change, and those with a gap of over 6 eV were about 1.2 eV off. The work and the dipole are unchecked. About a fifth of the library was added after this comparison: most of its magnets, ordered alloys and semimetals, every crystal of over 24 atoms, and those with Pr, Nd or a noble gas.", "properties": {"valence offset": {"bar": "missed, with a mean error in a change of 0.92 eV, against a bar of 0.35 and 1.76 for predicting no change", "least_change_taken_as_resolved": "0.95 eV"}, "conduction offset": {"bar": "missed, with a mean error in a change of 0.70 eV, against a bar of 0.35 and 1.42 for predicting no change", "least_change_taken_as_resolved": "0.95 eV"}}}, "warnings": ["The 4f electrons of Nd are held in the core, as for a trivalent atom, by pslibrary's PAW files with an added f projector that was set by agreement with VASP.", "In real KNdS₂, 4f levels can lie inside this gap, which may then be narrower, and neither code has them.", "Only those faces of Y₃Al₅O₁₂ that have small cells were tried, so it may have one of lower energy.", "Nothing tests how far the two crystals would react in time, or whether this interface could be grown. Other faces, endings or oxygen contents can give very different values."], "caution": "Some of these results are doubtful; see the notes after them.", "substrate": {"formula": "KNdS2", "space_group": "R-3m", "lattice_lengths_A": [4.172, 4.172, 21.868], "face": "(10-14)", "cells_in_the_ending": 1, "outer_planes_before_relaxing": "KNdS, S at 0.3 Å", "on_the_relaxed_bare_face": "each element's outermost atom lies at a depth of 0.0 Å for S, 0.0 Å for K and 0.3 Å for Nd", "hse06_gap_eV": 3.07, "r2scan_rvv10_gap_without_spin_orbit_coupling_eV": 2.53, "spin_orbit_coupling_included": true, "bare_ionisation_energy_eV": 5.39, "bare_electron_affinity_eV": 2.31}, "film": {"formula": "Y3Al5O12", "space_group": "Ia-3d", "lattice_lengths_A": [11.98, 11.98, 11.98], "face": "(100)", "cells_in_the_ending": 1, "outer_planes_before_relaxing": "YAlO, O₃ at 0.6 Å, O₈ at 1.3 Å, Y₄Al₈ at 1.8 Å (the cut goes through a plane of Y₂Al₂O₄, and leaves it partly filled, with YAlO)", "on_the_relaxed_bare_face": "each element's outermost atom lies at a depth of 0.0 Å for O, 0.3 Å for Y and 0.5 Å for Al", "note": "The lattice lengths are the unstrained crystal's, and the bare levels the strained film's.", "hse06_gap_eV": 6.25, "r2scan_rvv10_gap_without_spin_orbit_coupling_eV": 5.06, "spin_orbit_coupling_included": true, "bare_ionisation_energy_eV": 7.68, "bare_electron_affinity_eV": 1.43}, "fit": "1 cell of Y₃Al₅O₁₂(100) on 4 of KNdS₂(10-14), with [010] along [4-40-1], in 145.8 Å² and 376 atoms; the film is strained by +3.1% and −1.5% in the plane and −0.4% along its normal", "values": {"valence_offset_eV": -2.57, "conduction_offset_eV": 0.6, "work_of_separation_J_per_m2": 0.92, "shortest_distance_across_A": 2.21, "interface_dipole_eV": -0.28, "alignment": "straddling (type I), with the lower conduction edge in KNdS₂ and the higher valence edge in KNdS₂"}, "standard_errors": {}, "definitions": {"valence_offset_eV": "The film's valence edge less the substrate's.", "conduction_offset_eV": "The film's conduction edge less the substrate's.", "work_of_separation_J_per_m2": "The energy to part the interface into two relaxed slabs, with the film still strained.", "shortest_distance_across_A": "The shortest distance between an atom of the substrate and one of the film.", "interface_dipole_eV": "How far joining raises the film's levels against the substrate's, from where a common vacuum level puts them."}, "search": ["the learned potential PET-MAD, with D3's dispersion, relaxed 32 placings, and has a work of separation of 0.95 J/m² for this one", "KNdS₂ ends, before relaxing and in one cell of its face, in KNdS, S at 0.3 Å", "Y₃Al₅O₁₂ ends, before relaxing and in one cell of its face, in YAlO, O₃ at 0.6 Å, O₈ at 1.3 Å, Y₄Al₈ at 1.8 Å (the cut goes through a plane of Y₂Al₂O₄, and leaves it partly filled, with YAlO)", "the potential has no spin, and was given La in place of Nd"], "other_endings": [], "bonding": "shortest distance across 2.21 Å (O–Nd, the film's atom first); contacts within 1.17 times their covalent radii and 0.7 Å of both atoms' shortest: O–Nd 2.7 per nm² at 2.21–2.89 Å, Al–S 0.7 per nm² at 2.22 Å, O–K 1.4 per nm² at 2.61–2.63 Å, Y–S 1.4 per nm² at 2.62–2.92 Å, Al–K 0.7 per nm² at 3.61 Å", "structure": {"cell_A": [[8.344, 8.737, 0.0], [-8.344, 8.737, 0.0], [0.0, 0.0, 51.84]], "symbols": "S K Nd S S K Nd S S K Nd S S K Nd S S K Nd S S K Nd S S K Nd S S K Nd S S K Nd S S K Nd S S K Nd S S K Nd S S K Nd S S K Nd S S K Nd S S K Nd S S K Nd S S K Nd S S K Nd S S K Nd S S K Nd S S K Nd S S K Nd S S K Nd S O Y Al O O O O O O O O O O O Y Y Y Y Al Al Al Al Al Al Al Al O O O O O O O O O O O O Y Y Al Al O O O O O O O O O O O O Y Y Y Y Al Al Al Al Al Al Al Al O O O O O O O O O O O O Y Y Al Al O O O O O O O O O O O O Y Y Y Y Al Al Al Al Al Al Al Al O O O O O O O O O O O O Y Y Al Al O O O O O O O O O O O O Y Y Y Y Al Al Al Al Al Al Al Al O O O O O O O O O O O O Y Y Al Al O O O O O O O O O O O O Y Y Y Y Al Al Al Al Al Al Al Al O O O O O O O O O O O O Y Y Al Al O O O O O O O O O O O O Y Y Y Y Al Al Al Al Al Al Al Al O O O O O O O O O O O O Y Y Al Al O O O O O O O O O O O O Y Y Y Y Al Al Al Al Al Al Al Al O O O O O O O O O O O Y Al O", "substrate_atoms": 96, "positions_from_the_learned_potential_A": [[-4.17, 9.79, 6.52], [6.26, 7.38, 6.57], [-2.09, 11.63, 6.77], [4.17, 4.92, 6.81], [-2.09, 11.8, 9.58], [-4.17, 9.41, 9.7], [4.17, 5.09, 9.68], [6.25, 7.04, 9.84], [4.17, 5.18, 12.62], [-2.09, 11.5, 12.78], [6.26, 7.13, 12.78], [-4.17, 9.08, 12.93], [6.26, 7.17, 15.63], [4.17, 4.75, 15.79], [-4.17, 9.12, 15.79], [-2.09, 11.07, 15.95], [-4.11, 9.23, 18.69], [6.19, 6.84, 18.81], [-2.04, 11.2, 18.93], [4.18, 4.38, 19.01], [-1.85, 11.46, 21.93], [-3.89, 8.87, 21.86], [4.06, 4.45, 21.97], [6.15, 6.56, 22.05], [0.0, 1.05, 6.52], [2.09, 7.38, 6.57], [2.09, 2.89, 6.77], [0.0, 4.92, 6.81], [2.09, 3.07, 9.58], [-0.0, 0.68, 9.7], [-0.0, 5.09, 9.68], [2.08, 7.04, 9.84], [0.0, 5.18, 12.62], [2.09, 2.76, 12.78], [2.09, 7.13, 12.78], [0.0, 0.34, 12.93], [2.09, 7.17, 15.63], [0.0, 4.75, 15.79], [0.0, 0.38, 15.79], [2.09, 2.33, 15.95], [-0.01, 0.42, 18.67], [2.01, 6.78, 18.94], [2.07, 2.44, 18.76], [-0.01, 4.37, 18.97], [1.99, 2.31, 21.54], [8.23, 8.8, 21.75], [-0.13, 4.41, 21.92], [1.9, 6.29, 22.12], [0.0, 9.79, 6.52], [-6.25, 7.38, 6.57], [2.09, 11.63, 6.77], [0.0, 13.66, 6.81], [2.09, 11.8, 9.58], [-0.0, 9.41, 9.7], [-0.0, 13.82, 9.68], [-6.26, 7.04, 9.84], [-0.0, 13.92, 12.62], [2.09, 11.5, 12.78], [-6.26, 7.13, 12.78], [0.0, 9.08, 12.93], [-6.26, 7.17, 15.63], [-0.0, 13.49, 15.79], [-0.0, 9.12, 15.79], [2.09, 11.07, 15.95], [0.01, 9.25, 18.75], [-6.11, 6.86, 18.96], [2.15, 11.24, 18.92], [0.03, 13.28, 19.02], [2.1, 11.45, 21.87], [-0.06, 8.83, 22.23], [0.17, 13.42, 21.78], [-6.11, 6.56, 22.42], [4.17, 9.79, 6.52], [-2.08, 7.38, 6.57], [-2.09, 2.89, 6.77], [-4.17, 4.92, 6.81], [-2.09, 3.07, 9.58], [4.17, 9.41, 9.7], [-4.17, 5.09, 9.68], [-2.09, 7.04, 9.84], [-4.17, 5.18, 12.62], [-2.09, 2.76, 12.78], [-2.09, 7.13, 12.78], [4.17, 9.08, 12.93], [-2.09, 7.17, 15.63], [-4.17, 4.75, 15.79], [4.17, 9.12, 15.79], [-2.09, 2.33, 15.95], [4.12, 9.17, 18.68], [-2.07, 6.76, 18.84], [-2.15, 2.46, 18.9], [-4.17, 4.42, 18.99], [-2.2, 2.38, 21.75], [3.85, 8.87, 21.79], [-3.96, 4.57, 22.57], [-2.07, 6.39, 21.88], [-0.54, 7.58, 45.32], [-2.16, 6.46, 45.01], [2.1, 3.28, 44.65], [-0.72, 4.8, 44.62], [-4.15, 7.75, 44.67], [4.48, 8.33, 44.71], [-1.21, 9.98, 44.12], [-7.16, 7.56, 44.08], [4.94, 11.32, 43.92], [2.08, 4.98, 44.42], [2.28, 12.37, 43.82], [0.92, 2.18, 44.09], [-4.65, 11.48, 44.26], [1.49, 9.13, 43.67], [2.99, 7.44, 43.59], [-3.28, 9.43, 43.55], [0.88, 14.0, 43.35], [-1.32, 3.07, 43.45], [-4.01, 12.72, 43.13], [3.94, 12.72, 43.31], [-0.29, 16.92, 43.28], [-0.16, 8.44, 43.82], [5.01, 9.55, 43.66], [-5.48, 7.49, 43.55], [-1.03, 11.0, 42.73], [0.58, 5.3, 43.54], [-2.92, 5.04, 43.17], [-1.03, 15.37, 43.11], [4.67, 5.68, 43.09], [-1.92, 7.61, 43.06], [0.69, 6.89, 42.84], [6.8, 9.47, 43.24], [-5.46, 5.91, 42.75], [-2.68, 11.66, 42.58], [0.01, 12.28, 42.27], [3.9, 9.21, 42.26], [0.39, 4.05, 42.24], [-5.14, 8.81, 42.35], [1.77, 1.93, 41.99], [1.98, 10.65, 42.23], [-2.36, 14.99, 42.07], [-2.43, 6.3, 42.01], [3.22, 3.86, 41.68], [-7.91, 8.69, 41.66], [-0.23, 9.66, 41.69], [3.74, 12.17, 41.6], [2.95, 6.92, 41.1], [-2.95, 9.51, 41.05], [-1.76, 3.04, 41.12], [0.72, 14.47, 41.03], [-3.64, 6.79, 40.83], [-1.94, 13.74, 40.85], [-1.15, 5.83, 40.86], [5.63, 7.62, 40.92], [2.87, 13.97, 40.47], [-3.43, 11.72, 40.36], [0.78, 7.45, 40.62], [7.02, 9.58, 40.45], [-0.26, 4.17, 40.51], [3.92, 8.49, 40.54], [-4.44, 8.51, 40.51], [-0.23, 12.9, 40.46], [0.79, 16.14, 40.47], [-1.34, 9.63, 40.35], [2.88, 5.24, 40.53], [4.95, 11.73, 40.43], [-5.26, 10.23, 40.12], [1.4, 12.02, 40.09], [0.57, 2.38, 40.16], [2.23, 9.36, 40.17], [4.92, 10.06, 39.84], [-5.93, 7.49, 39.87], [1.23, 5.22, 39.9], [-1.29, 11.33, 39.83], [-3.74, 4.28, 39.29], [-0.95, 8.35, 39.29], [-0.44, 16.54, 39.29], [4.1, 4.82, 39.29], [-2.34, 6.31, 39.0], [6.0, 6.31, 39.0], [1.83, 10.68, 39.01], [1.83, 1.95, 39.0], [-0.44, 13.57, 38.72], [4.09, 7.8, 38.72], [-0.94, 4.29, 38.71], [-3.75, 8.34, 38.72], [-1.24, 1.34, 38.1], [1.23, 7.45, 38.12], [-3.46, 11.29, 38.1], [2.42, 13.92, 38.12], [2.24, 3.27, 37.89], [0.56, 10.22, 37.87], [3.09, 11.14, 37.87], [-6.93, 9.36, 37.89], [-5.47, 7.4, 37.51], [4.95, 9.59, 37.51], [0.78, 5.23, 37.51], [-1.3, 11.77, 37.51], [3.91, 12.87, 37.51], [3.91, 4.13, 37.51], [-0.26, 8.5, 37.51], [8.09, 8.5, 37.51], [-3.4, 9.6, 37.52], [2.88, 7.39, 37.5], [-1.29, 3.03, 37.52], [0.78, 13.97, 37.5], [-2.76, 13.73, 37.13], [-1.08, 6.78, 37.15], [-3.61, 5.85, 37.16], [6.41, 7.63, 37.13], [0.72, 15.66, 36.92], [-1.75, 9.55, 36.9], [2.94, 5.71, 36.92], [-2.94, 3.08, 36.9], [-0.08, 3.43, 36.3], [-4.61, 9.2, 36.3], [0.42, 12.71, 36.31], [3.23, 8.66, 36.31], [1.83, 10.68, 36.02], [1.83, 1.95, 36.02], [-2.35, 6.31, 36.01], [6.0, 6.31, 36.03], [3.23, 12.71, 35.73], [0.43, 8.65, 35.73], [-0.08, 0.46, 35.74], [-4.61, 12.17, 35.74], [-5.41, 6.93, 35.12], [5.41, 9.54, 35.14], [-1.75, 11.82, 35.13], [0.72, 5.7, 35.12], [4.73, 6.77, 34.88], [-1.93, 5.0, 34.91], [-1.07, 14.6, 34.88], [-2.76, 7.63, 34.91], [2.88, 5.23, 34.52], [4.95, 11.77, 34.53], [0.77, 16.14, 34.52], [-1.29, 9.6, 34.53], [-0.26, 12.87, 34.53], [-4.43, 8.5, 34.53], [3.91, 8.5, 34.53], [-0.26, 4.13, 34.53], [0.77, 7.39, 34.54], [7.06, 9.61, 34.52], [2.88, 13.98, 34.54], [-3.4, 11.76, 34.52], [3.1, 10.23, 34.17], [1.41, 3.26, 34.15], [0.56, 11.14, 34.17], [-6.1, 9.37, 34.15], [-3.45, 10.07, 33.94], [2.42, 7.45, 33.92], [1.24, 13.91, 33.92], [-1.24, 2.56, 33.94], [-3.74, 13.02, 33.32], [7.4, 8.35, 33.32], [-0.44, 7.8, 33.32], [-4.25, 4.82, 33.32], [6.0, 6.31, 33.04], [-2.34, 6.31, 33.04], [1.83, 1.94, 33.04], [1.83, 10.68, 33.03], [-0.44, 4.83, 32.75], [-4.25, 7.8, 32.75], [-0.94, 13.02, 32.75], [4.6, 8.34, 32.75], [-1.24, 10.08, 32.13], [1.23, 16.19, 32.15], [4.89, 11.29, 32.13], [2.42, 5.18, 32.15], [2.24, 12.0, 31.92], [0.56, 1.48, 31.9], [-5.25, 11.14, 31.9], [1.42, 9.36, 31.92], [2.88, 7.4, 31.55], [-3.39, 9.59, 31.54], [0.78, 13.96, 31.54], [-1.3, 3.03, 31.54], [3.91, 4.13, 31.54], [3.91, 12.87, 31.54], [8.09, 8.5, 31.54], [-0.26, 8.5, 31.54], [4.95, 9.6, 31.55], [-5.46, 7.39, 31.53], [-1.29, 11.76, 31.55], [0.78, 5.23, 31.53], [-2.76, 4.99, 31.16], [-1.08, 15.51, 31.19], [4.74, 5.85, 31.19], [-1.93, 7.63, 31.16], [0.72, 6.92, 30.96], [6.59, 9.55, 30.93], [-5.41, 5.71, 30.96], [-2.94, 11.82, 30.93], [-0.08, 12.17, 30.33], [3.73, 9.2, 30.33], [0.42, 3.97, 30.34], [-5.11, 8.66, 30.34], [1.83, 1.95, 30.05], [1.83, 10.68, 30.05], [6.0, 6.31, 30.05], [-2.35, 6.31, 30.06], [3.23, 3.98, 29.76], [-7.92, 8.65, 29.76], [-0.08, 9.19, 29.77], [3.73, 12.17, 29.77], [2.93, 6.92, 29.16], [-2.97, 9.54, 29.15], [-1.74, 3.07, 29.21], [0.73, 14.4, 29.06], [-3.61, 6.77, 28.9], [-1.9, 13.74, 28.93], [-1.1, 5.85, 28.87], [5.59, 7.64, 28.96], [2.95, 14.01, 28.62], [-3.43, 11.74, 28.56], [0.77, 7.4, 28.59], [7.04, 9.61, 28.63], [-0.28, 4.14, 28.54], [3.89, 8.51, 28.57], [-4.45, 8.45, 28.5], [-0.27, 12.79, 28.58], [0.8, 16.13, 28.65], [-1.32, 9.59, 28.6], [2.89, 5.24, 28.56], [4.97, 11.76, 28.6], [-5.27, 10.17, 28.17], [1.36, 11.94, 28.15], [0.54, 2.37, 28.23], [2.24, 9.38, 28.18], [4.92, 10.09, 27.99], [-5.95, 7.44, 27.95], [1.23, 5.21, 27.94], [-1.26, 11.26, 27.98], [-3.68, 4.32, 27.44], [-0.98, 8.32, 27.46], [-0.45, 16.46, 27.45], [4.17, 4.82, 27.4], [-2.34, 6.28, 26.87], [5.94, 6.31, 27.07], [1.81, 10.65, 26.97], [1.78, 1.92, 27.07], [-0.57, 13.45, 26.69], [4.12, 7.85, 26.84], [-0.93, 4.24, 26.75], [-3.79, 8.22, 26.67], [-1.21, 1.38, 26.14], [1.35, 7.7, 26.05], [-3.36, 11.27, 26.16], [2.37, 13.82, 26.32], [2.3, 3.26, 26.08], [0.46, 10.22, 25.92], [3.16, 11.14, 25.96], [-7.04, 9.46, 25.83], [-5.37, 7.3, 25.17], [4.94, 9.7, 25.66], [0.77, 5.3, 25.61], [-1.25, 11.53, 25.63], [3.96, 12.77, 25.81], [3.89, 4.23, 25.58], [-0.33, 8.48, 25.78], [-0.24, 17.22, 25.81], [-3.41, 9.55, 25.54], [2.99, 7.37, 25.55], [-1.24, 3.06, 25.47], [0.77, 14.37, 26.19], [-2.91, 14.07, 25.07], [-0.88, 6.78, 25.36], [-3.94, 5.58, 24.94], [6.53, 7.86, 25.18], [0.72, 15.75, 25.2], [-1.73, 9.44, 25.01], [2.86, 5.68, 25.28], [-2.95, 3.11, 24.97], [0.05, 3.47, 24.3], [-4.67, 9.24, 24.35], [4.07, 8.02, 24.28], [-6.23, 10.86, 24.17], [5.49, 6.88, 24.15], [-4.62, 12.24, 23.92]], "relaxed_positions_A": [[-4.17, 9.79, 6.52], [6.26, 7.38, 6.57], [-2.09, 11.63, 6.77], [4.17, 4.92, 6.81], [-2.09, 11.8, 9.58], [-4.17, 9.41, 9.7], [4.17, 5.09, 9.68], [6.25, 7.04, 9.84], [4.17, 5.18, 12.62], [-2.09, 11.5, 12.78], [6.26, 7.13, 12.78], [-4.17, 9.08, 12.93], [6.26, 7.17, 15.63], [4.17, 4.75, 15.79], [-4.17, 9.12, 15.79], [-2.09, 11.07, 15.95], [-4.11, 9.21, 18.65], [6.19, 6.78, 18.76], [-2.06, 11.13, 18.83], [4.17, 4.3, 18.97], [-1.87, 11.4, 21.81], [-3.87, 8.79, 21.8], [4.08, 4.36, 21.86], [6.15, 6.43, 21.99], [0.0, 1.05, 6.52], [2.09, 7.38, 6.57], [2.09, 2.89, 6.77], [0.0, 4.92, 6.81], [2.09, 3.07, 9.58], [-0.0, 0.68, 9.7], [-0.0, 5.09, 9.68], [2.08, 7.04, 9.84], [0.0, 5.18, 12.62], [2.09, 2.76, 12.78], [2.09, 7.13, 12.78], [0.0, 0.34, 12.93], [2.09, 7.17, 15.63], [0.0, 4.75, 15.79], [0.0, 0.38, 15.79], [2.09, 2.33, 15.95], [-0.01, 0.4, 18.63], [2.01, 6.73, 18.88], [2.07, 2.38, 18.71], [-0.01, 4.27, 18.95], [2.01, 2.25, 21.47], [8.25, 8.69, 21.72], [-0.11, 4.3, 21.82], [1.92, 6.16, 22.08], [0.0, 9.79, 6.52], [-6.25, 7.38, 6.57], [2.09, 11.63, 6.77], [0.0, 13.66, 6.81], [2.09, 11.8, 9.58], [-0.0, 9.41, 9.7], [-0.0, 13.82, 9.68], [-6.26, 7.04, 9.84], [0.0, 13.92, 12.62], [2.09, 11.5, 12.78], [-6.26, 7.13, 12.78], [0.0, 9.08, 12.93], [-6.26, 7.17, 15.63], [0.0, 13.49, 15.79], [0.0, 9.12, 15.79], [2.09, 11.07, 15.95], [0.01, 9.23, 18.7], [-6.11, 6.8, 18.89], [2.16, 11.17, 18.85], [0.04, 13.18, 18.94], [2.1, 11.37, 21.8], [-0.06, 8.76, 22.12], [0.18, 13.28, 21.62], [-6.12, 6.41, 22.32], [4.17, 9.79, 6.52], [-2.08, 7.38, 6.57], [-2.09, 2.89, 6.77], [-4.17, 4.92, 6.81], [-2.09, 3.07, 9.58], [4.17, 9.41, 9.7], [-4.17, 5.09, 9.68], [-2.09, 7.04, 9.84], [-4.17, 5.18, 12.62], [-2.09, 2.76, 12.78], [-2.09, 7.13, 12.78], [4.17, 9.08, 12.93], [-2.09, 7.17, 15.63], [-4.17, 4.75, 15.79], [4.17, 9.12, 15.79], [-2.09, 2.33, 15.95], [4.13, 9.16, 18.64], [-2.07, 6.71, 18.81], [-2.15, 2.41, 18.85], [-4.16, 4.33, 19.01], [-2.18, 2.31, 21.7], [3.85, 8.78, 21.72], [-3.94, 4.48, 22.52], [-2.02, 6.26, 21.88], [-0.55, 7.58, 45.25], [-2.17, 6.46, 44.93], [2.09, 3.28, 44.57], [-0.73, 4.8, 44.54], [-4.16, 7.75, 44.59], [4.47, 8.33, 44.63], [-1.23, 9.98, 44.04], [-7.17, 7.56, 44.0], [4.93, 11.32, 43.84], [2.07, 4.98, 44.34], [2.27, 12.37, 43.74], [0.91, 2.18, 44.01], [-4.67, 11.48, 44.18], [1.48, 9.13, 43.6], [2.98, 7.44, 43.51], [-3.29, 9.43, 43.47], [0.87, 14.01, 43.27], [-1.33, 3.07, 43.37], [-4.02, 12.72, 43.05], [3.93, 12.72, 43.23], [-0.3, 16.92, 43.2], [-0.17, 8.44, 43.75], [5.0, 9.55, 43.58], [-5.49, 7.5, 43.47], [-1.04, 11.0, 42.66], [0.57, 5.31, 43.46], [-2.93, 5.04, 43.1], [-1.04, 15.37, 43.04], [4.66, 5.68, 43.01], [-1.93, 7.61, 42.98], [0.68, 6.89, 42.77], [6.79, 9.47, 43.16], [-5.47, 5.91, 42.68], [-2.69, 11.66, 42.5], [-0.0, 12.28, 42.19], [3.89, 9.21, 42.18], [0.38, 4.05, 42.16], [-5.15, 8.81, 42.27], [1.76, 1.93, 41.91], [1.96, 10.65, 42.15], [-2.37, 14.99, 41.99], [-2.44, 6.3, 41.94], [3.21, 3.86, 41.61], [-7.92, 8.7, 41.59], [-0.24, 9.66, 41.61], [3.73, 12.17, 41.53], [2.94, 6.92, 41.03], [-2.96, 9.51, 40.97], [-1.77, 3.04, 41.04], [0.71, 14.47, 40.96], [-3.65, 6.79, 40.75], [-1.96, 13.74, 40.77], [-1.16, 5.83, 40.78], [5.62, 7.62, 40.84], [2.86, 13.97, 40.39], [-3.44, 11.72, 40.28], [0.77, 7.45, 40.54], [7.01, 9.58, 40.37], [-0.28, 4.17, 40.43], [3.91, 8.5, 40.46], [-4.45, 8.51, 40.43], [-0.24, 12.91, 40.38], [0.77, 16.14, 40.4], [-1.36, 9.64, 40.28], [2.87, 5.24, 40.45], [4.94, 11.73, 40.36], [-5.27, 10.23, 40.04], [1.39, 12.02, 40.02], [0.55, 2.38, 40.08], [2.22, 9.36, 40.09], [4.91, 10.06, 39.76], [-5.94, 7.49, 39.79], [1.22, 5.22, 39.82], [-1.3, 11.33, 39.75], [-3.75, 4.29, 39.21], [-0.96, 8.35, 39.21], [-0.45, 16.54, 39.21], [4.08, 4.83, 39.21], [-2.36, 6.32, 38.93], [5.99, 6.32, 38.93], [1.82, 10.68, 38.93], [1.82, 1.95, 38.92], [-0.45, 13.57, 38.64], [4.08, 7.8, 38.64], [-0.95, 4.29, 38.64], [-3.76, 8.34, 38.64], [-1.25, 1.34, 38.02], [1.22, 7.45, 38.04], [-3.47, 11.29, 38.02], [2.41, 13.92, 38.04], [2.23, 3.27, 37.81], [0.55, 10.22, 37.79], [3.08, 11.15, 37.79], [-6.94, 9.36, 37.81], [-5.48, 7.4, 37.44], [4.94, 9.6, 37.43], [0.77, 5.23, 37.44], [-1.31, 11.77, 37.43], [3.9, 12.87, 37.43], [3.9, 4.13, 37.43], [-0.27, 8.5, 37.43], [8.07, 8.5, 37.43], [-3.41, 9.6, 37.44], [2.87, 7.4, 37.42], [-1.3, 3.03, 37.44], [0.76, 13.97, 37.42], [-2.77, 13.73, 37.05], [-1.09, 6.78, 37.08], [-3.62, 5.85, 37.08], [6.4, 7.63, 37.05], [0.71, 15.66, 36.85], [-1.76, 9.55, 36.82], [2.93, 5.71, 36.85], [-2.95, 3.08, 36.82], [-0.09, 3.43, 36.22], [-4.62, 9.2, 36.22], [0.41, 12.71, 36.23], [3.22, 8.66, 36.23], [1.82, 10.68, 35.94], [1.82, 1.95, 35.94], [-2.36, 6.32, 35.94], [5.99, 6.31, 35.95], [3.22, 12.72, 35.65], [0.42, 8.65, 35.65], [-0.09, 0.46, 35.66], [-4.63, 12.17, 35.66], [-5.42, 6.93, 35.04], [5.4, 9.55, 35.06], [-1.77, 11.82, 35.06], [0.71, 5.7, 35.04], [4.72, 6.77, 34.81], [-1.94, 5.0, 34.83], [-1.09, 14.6, 34.81], [-2.77, 7.63, 34.83], [2.87, 5.23, 34.45], [4.93, 11.77, 34.45], [0.76, 16.14, 34.44], [-1.3, 9.6, 34.45], [-0.27, 12.87, 34.45], [-4.44, 8.5, 34.45], [3.9, 8.5, 34.45], [-0.27, 4.13, 34.45], [0.76, 7.39, 34.46], [7.04, 9.61, 34.44], [2.87, 13.98, 34.46], [-3.41, 11.76, 34.44], [3.09, 10.23, 34.09], [1.4, 3.26, 34.07], [0.54, 11.14, 34.09], [-6.11, 9.37, 34.07], [-3.46, 10.07, 33.86], [2.41, 7.45, 33.84], [1.23, 13.91, 33.84], [-1.25, 2.56, 33.86], [-3.75, 13.02, 33.25], [7.39, 8.35, 33.24], [-0.45, 7.8, 33.24], [-4.26, 4.83, 33.24], [5.99, 6.32, 32.96], [-2.36, 6.32, 32.96], [1.82, 1.95, 32.96], [1.82, 10.68, 32.95], [-0.45, 4.83, 32.68], [-4.26, 7.8, 32.68], [-0.95, 13.03, 32.67], [4.58, 8.34, 32.67], [-1.25, 10.08, 32.05], [1.22, 16.19, 32.07], [4.88, 11.29, 32.05], [2.41, 5.18, 32.07], [2.23, 12.0, 31.84], [0.55, 1.48, 31.82], [-5.26, 11.15, 31.82], [1.4, 9.36, 31.84], [2.87, 7.4, 31.47], [-3.41, 9.6, 31.46], [0.77, 13.96, 31.47], [-1.31, 3.03, 31.46], [3.9, 4.13, 31.47], [3.9, 12.87, 31.47], [8.07, 8.5, 31.46], [-0.27, 8.5, 31.47], [4.94, 9.6, 31.48], [-5.48, 7.4, 31.46], [-1.3, 11.76, 31.48], [0.76, 5.24, 31.45], [-2.77, 4.99, 31.09], [-1.09, 15.51, 31.11], [4.72, 5.85, 31.11], [-1.94, 7.63, 31.09], [0.71, 6.92, 30.88], [6.58, 9.55, 30.86], [-5.42, 5.71, 30.88], [-2.95, 11.82, 30.86], [-0.09, 12.17, 30.25], [3.72, 9.2, 30.26], [0.41, 3.97, 30.26], [-5.12, 8.66, 30.26], [1.82, 1.95, 29.97], [1.82, 10.69, 29.97], [5.99, 6.32, 29.97], [-2.36, 6.31, 29.98], [3.22, 3.98, 29.69], [-7.93, 8.65, 29.69], [-0.09, 9.19, 29.69], [3.72, 12.17, 29.69], [2.92, 6.92, 29.08], [-2.99, 9.53, 29.08], [-1.76, 3.07, 29.13], [0.71, 14.4, 29.0], [-3.62, 6.77, 28.83], [-1.91, 13.75, 28.85], [-1.12, 5.84, 28.79], [5.57, 7.65, 28.89], [2.93, 14.02, 28.53], [-3.44, 11.74, 28.47], [0.76, 7.39, 28.5], [7.02, 9.61, 28.54], [-0.28, 4.14, 28.45], [3.88, 8.51, 28.49], [-4.46, 8.45, 28.42], [-0.28, 12.8, 28.5], [0.78, 16.12, 28.57], [-1.33, 9.6, 28.53], [2.87, 5.24, 28.48], [4.95, 11.76, 28.51], [-5.29, 10.16, 28.09], [1.36, 11.96, 28.07], [0.53, 2.38, 28.15], [2.23, 9.38, 28.1], [4.9, 10.09, 27.91], [-5.97, 7.43, 27.89], [1.22, 5.21, 27.86], [-1.27, 11.27, 27.91], [-3.69, 4.32, 27.34], [-0.99, 8.32, 27.39], [-0.47, 16.47, 27.37], [4.17, 4.82, 27.33], [-2.35, 6.28, 26.79], [5.93, 6.32, 26.99], [1.79, 10.66, 26.89], [1.77, 1.93, 26.98], [-0.56, 13.45, 26.61], [4.11, 7.85, 26.76], [-0.93, 4.24, 26.65], [-3.8, 8.19, 26.58], [-1.24, 1.38, 26.04], [1.34, 7.72, 25.96], [-3.38, 11.24, 26.09], [2.37, 13.83, 26.22], [2.29, 3.27, 26.0], [0.44, 10.23, 25.86], [3.14, 11.14, 25.88], [-7.08, 9.48, 25.74], [-5.37, 7.25, 25.02], [4.93, 9.69, 25.55], [0.75, 5.31, 25.48], [-1.28, 11.53, 25.54], [3.95, 12.76, 25.72], [3.88, 4.23, 25.51], [-0.34, 8.49, 25.71], [-0.25, 17.22, 25.73], [-3.42, 9.53, 25.45], [2.98, 7.37, 25.47], [-1.25, 3.05, 25.36], [0.77, 14.35, 26.06], [-2.91, 14.05, 25.02], [-0.9, 6.79, 25.3], [-3.96, 5.52, 24.79], [6.53, 7.83, 25.1], [0.73, 15.76, 25.12], [-1.75, 9.43, 24.93], [2.85, 5.68, 25.23], [-2.96, 3.11, 24.86], [0.04, 3.48, 24.18], [-4.68, 9.22, 24.26], [4.08, 7.99, 24.2], [-6.21, 10.86, 24.09], [5.49, 6.83, 24.07], [-4.61, 12.22, 23.86]], "largest_force_eV_per_A": 0.052}, "notes_on_the_results": {"warnings": ["Y₃Al₅O₁₂'s bare levels, and so the dipole, are those of its partly filled plane, and may be far from a real surface's. So may the line-up, where the crystals hardly bond."]}, "run_times": ["structure search with the learned potential PET-MAD and D3 (376 atoms): 892 s on 16 vCPUs (AMD EPYC).", "r²SCAN+rVV10 potentials and edges of a bulk crystal in our DFT code, 2 runs (4 to 80 atoms): 8 to 13 s each on 16 vCPUs (AMD EPYC, Intel Xeon).", "HSE06 band edges of a bulk crystal in our DFT code (4 atoms): 13 s on 16 vCPUs (AMD EPYC).", "HSE06 band edges of a bulk crystal in our DFT code (80 atoms): 28 s on 60 vCPUs (AMD EPYC).", "r²SCAN+rVV10 relaxation of a slab in our DFT code, 3 runs (96 to 376 atoms): 121 to 1,981 s each on 16 vCPUs (Intel Xeon).", "r²SCAN+rVV10 single point of a slab in our DFT code, 3 runs (96 to 376 atoms): 68 to 488 s each on 16 vCPUs (Intel Xeon)."]}